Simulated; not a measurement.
{"title": "Ordered monolayers of R–SH (R = undec-10-enyl) on bare monoclinic HfO₂(001)", "method": "Plane-wave PAW DFT in VASP 6.6.1, at 0 K with no vibrations. rev-vdW-DF2 relaxed the structures, and r²SCAN+rVV10, optB88-vdW and BEEF-vdW are single points on those. The three vdW-DFs use VASP's recommended PAW datasets at 500 eV, and r²SCAN+rVV10 harder ones at 600 eV. The single points have real-space projectors, a dipole correction and on a metal a finer mesh of k-points than the relaxations. Smearing is Gaussian, of 0.15 eV on a metal and otherwise 0.03, and energies are extrapolated to none. At each density, rigid molecules with extended chains were packed from random starts, the learned potential PET-MAD-S with D3 relaxed and varied the best of those, and DFT relaxed the lowest few. The free molecule is the lowest of up to four conformers, with its chain extended. A second search on the potential began from the lowest arrangements of the heads and their protons that it had found with ethyl tails. Where a layer seemed to lie too high it had a further start, which was built from a like layer with another tail or on a like face, or came from a longer search on the potential.", "known_errors": "This kind of calculation missed our marks against measured monolayers, each of which was compared at its measured density, or else at the one with the lowest energy per molecule. For 33 layers the change of work function was off by 0.5 to 0.6 eV (69 to 87%, by the functional), mostly too negative, which is about as poor as guessing one value. Only 8 of those were measured from a clean face, and there rev-vdW-DF2 was off by 0.4 eV (56%). The tilts of 22 were off by 23° (109%), mostly too large. The thicknesses of 13 were off by 18%, and the densities of 18 by 19%, both mostly too small. The energies are unchecked. A second, harder search of 55 random layers found a packing over 0.1 eV lower for 3 of them, by up to 0.3 eV (16%). It moved their changes of work function, which depend strongly on the packing, by about 0.14 eV (12%) on average, and by up to 1.6 eV. Finer k-points moved 16 layers' energies by at most 0.02 eV (0.3% on average). The layer is a perfect crystal with at most three molecules in its cell, on a flat face. So small a cell can space the heads unevenly, which overstates a layer's crowding. A real layer has disordered chains, domains and pinholes, and may rebuild the face, as thiolates do on Cu, Ag and Au by binding adatoms. The search started from the stated form of the head, with acidic protons free to move, so another form may be lower. No barrier to forming the layer, or to its falling apart, was calculated. The energies leave out the entropy that a gas loses on binding, and any solvent, so they don't by themselves say which density forms. ", "face": {"name": "bare monoclinic HfO₂(001)", "made": "The slab was cut from the bulk crystal, with 4 trilayers, of which the lowest is held. Its back is bare and relaxed. It keeps the lattice constants of r²SCAN+rVV10, and was relaxed again in each layer's own cell.", "reference": "In some cells the clean face takes another form, which in rev-vdW-DF2 lowers its energy by 0.26 eV per nm², and changes its work function by +0.32 eV. The energies and changes of work function all count from that form, whose gain per area and vacuum level are from runs in one such cell."}, "molecule": {"formula": "C₁₁H₂₂S", "smiles": "SCCCCCCCCCC=C", "R": "undec-10-enyl"}, "equation": "R–SH → RS* + H*", "notation": "* marks what is on the face, and a negative energy is downhill from the clean face and the gas. The H* is on one of the face's anions. A tilt is from the face's normal, and the thickness runs from the clean face's highest atom to each molecule's highest, both other than H, and is averaged over the cell's molecules. The change of work function is that of the vacuum level over the face, against that under the slab. It leaves out band bending.", "layers": [{"molecules_per_nm²": 3.79, "area_per_molecule_Å²": 26.4, "molecules_in_the_cell": 1, "k_points": "3×3", "energy_of_the_equation_per_molecule_eV": {"rev-vdW-DF2": -2.27, "r²SCAN+rVV10": -2.53, "optB88-vdW": -2.67, "BEEF-vdW": -1.56}, "energy_per_area_in_rev-vdW-DF2_eV_per_nm²": -8.6, "change_of_work_function_eV": {"rev-vdW-DF2": -1.24, "r²SCAN+rVV10": -1.2, "optB88-vdW": -1.24, "BEEF-vdW": -1.18}, "tilt_of_each_tail_degrees": [48], "thickness_Å": 10.6, "gauche_bonds_within_the_cell's_tails": 0, "each_molecule's_bonds_to_the_face_Å": ["S–Hf 2.59, S–Hf 2.99"], "packings_relaxed_with_the_potential": 190, "DFT's_other_packings_above_it_eV_per_molecule": [0.05, 0.05, 0.1]}, {"molecules_per_nm²": 2.53, "area_per_molecule_Å²": 39.6, "molecules_in_the_cell": 2, "k_points": "2×3", "energy_of_the_equation_per_molecule_eV": {"rev-vdW-DF2": -2.2, "r²SCAN+rVV10": -2.45, "optB88-vdW": -2.62, "BEEF-vdW": -1.71}, "energy_per_area_in_rev-vdW-DF2_eV_per_nm²": -5.6, "change_of_work_function_eV": {"rev-vdW-DF2": -0.8, "r²SCAN+rVV10": -0.77, "optB88-vdW": -0.79, "BEEF-vdW": -0.73}, "tilt_of_each_tail_degrees": [65, 64], "thickness_Å": 7.5, "gauche_bonds_within_the_cell's_tails": 0, "each_molecule's_bonds_to_the_face_Å": ["S–Hf 2.51", "S–Hf 2.47"], "packings_relaxed_with_the_potential": 414, "DFT's_other_packings_above_it_eV_per_molecule": [0.02, 0.03, 0.04, 0.06], "notes_on_the_results": {"doubts": ["One of the face's O has moved by 2.2 Å under the layer, and the values include that change of the face."]}}], "between_the_densities": {"molecules_per_nm²_with_the_lowest_energy_per_molecule": {"rev-vdW-DF2": 3.79, "r²SCAN+rVV10": 3.79, "optB88-vdW": 3.79, "BEEF-vdW": 2.53}, "one_density_is_within_0.05_eV_of_the_lowest_in_every_method": false, "energy_of_each_added_molecule_eV": {"from 2.53 to 3.79 per nm²": {"rev-vdW-DF2": -2.4, "r²SCAN+rVV10": -2.7, "optB88-vdW": -2.8, "BEEF-vdW": -1.3}}, "note": "An added molecule's energy is a small difference between two layers, which magnifies their errors several times."}, "structure_of_one_layer": {"molecules_per_nm²": 3.79, "cell_Å": [[5.089, 0.0, 0.0], [0.0, 5.184, 0.0], [0.0, 0.0, 42.0]], "atoms_Å": ["O 4.04 3.69 1.00 held", "O 1.29 1.03 1.26 held", "Hf 2.81 4.95 1.89 held", "Hf 0.11 2.40 2.10 held", "O 1.55 3.67 2.67 held", "O 3.63 1.30 3.00 held", "O 3.94 3.97 3.57", "O 0.85 1.63 4.02", "Hf 2.48 2.81 4.46", "Hf 4.75 0.22 4.83", "O 1.27 4.22 5.25", "O 3.17 1.29 5.75", "O 3.62 3.82 6.15", "O 0.40 0.91 6.73", "Hf 2.08 4.96 7.08", "Hf 4.30 2.36 7.50", "O 0.90 3.49 7.84", "O 2.77 1.25 8.41", "O 3.22 3.91 8.77", "O -0.03 1.73 9.43", "Hf 1.61 2.89 9.75", "Hf 3.95 0.15 10.04", "O 0.53 4.37 10.43", "O 2.47 1.38 10.95", "S 3.05 4.05 12.10", "C 4.41 2.98 12.71", "C 4.06 2.15 13.94", "C 5.27 1.34 14.40", "C 4.99 0.42 15.58", "C 6.23 -0.32 16.07", "C 5.98 -1.27 17.23", "C 7.25 -1.97 17.71", "C 7.05 -2.92 18.89", "C 8.36 -3.60 19.32", "C 8.19 -4.60 20.42", "C 8.95 -4.68 21.52", "H 4.71 2.30 11.89", "H 5.28 3.62 12.92", "H 3.71 2.81 14.76", "H 3.22 1.46 13.73", "H 5.64 0.73 13.55", "H 6.09 2.03 14.66", "H 4.56 1.01 16.42", "H 4.20 -0.31 15.30", "H 7.00 0.42 16.37", "H 6.68 -0.88 15.22", "H 5.52 -0.72 18.08", "H 5.23 -2.04 16.93", "H 7.70 -2.52 16.87", "H 8.00 -1.20 18.00", "H 6.31 -3.70 18.61", "H 6.61 -2.38 19.75", "H 8.78 -4.10 18.43", "H 9.09 -2.83 19.62", "H 7.37 -5.33 20.28", "H 9.77 -3.97 21.69", "H 8.78 -5.44 22.28", "H 2.35 1.32 11.92"]}, "run_times": ["rev-vdW-DF2 relaxation of a molecule in VASP, with the learned potential PET-MAD-S choosing the steps, 4 runs (34 atoms): 273 to 756 s each on 32 vCPUs (AMD EPYC).", "single points of a molecule in VASP, in rev-vdW-DF2, optB88-vdW, BEEF-vdW (34 atoms): 406 s on 32 vCPUs (AMD EPYC).", "single points of a molecule in VASP, in r²SCAN+rVV10 (34 atoms): 473 s on 32 vCPUs (Intel Xeon).", "search over packings with the learned potential PET-MAD-S and D3, 6 runs (33 to 58 atoms): 91 to 354 s each on 16 vCPUs (AMD EPYC, Intel Xeon).", "rev-vdW-DF2 relaxation in VASP, with the learned potential PET-MAD-S choosing the steps, 11 runs (58 to 140 atoms): 262 to 1,835 s each on 32 vCPUs (AMD EPYC, Intel Xeon).", "rev-vdW-DF2 relaxation in VASP, with the learned potential PET-MAD-S choosing the steps, 2 runs (24 atoms): 166 to 194 s each on 16 vCPUs (AMD EPYC, Intel Xeon).", "single points in VASP, in rev-vdW-DF2, optB88-vdW, BEEF-vdW, 3 runs (58 to 140 atoms): 241 to 1,061 s each on 32 vCPUs (AMD EPYC, Intel Xeon).", "single points in VASP, in r²SCAN+rVV10, 4 runs (24 to 140 atoms): 206 to 1,634 s each on 32 vCPUs (AMD EPYC).", "single points in VASP, in rev-vdW-DF2, with spin, 2 runs (58 to 140 atoms): 164 to 983 s each on 32 vCPUs (AMD EPYC, Intel Xeon).", "single points in VASP, in rev-vdW-DF2, optB88-vdW, BEEF-vdW (24 atoms): 453 s on 16 vCPUs (AMD EPYC).", "search over packings with the learned potential PET-MAD-S and D3, 7 runs (90 to 140 atoms): 448 to 1,725 s each on 32 vCPUs (AMD EPYC, Intel Xeon)."]}